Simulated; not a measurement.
{"series": "The wires of Co (fcc) along [100]", "what_changes": "the diameter, and with it the cross-section's shape and any surplus element", "about": "These values are gathered from the members' own records, and the series may have further members that aren't given here. A pair of members is compared in the methods that have both. The methods disagree on it if two put it in opposite orders, each by more than any stated margin, and it's otherwise too close to tell if one is within that margin. Signs are counted likewise. A percentage is null where the mean size is within the margin. Agreement between methods doesn't show that they're right.", "quantities": [{"quantity": "the ballistic conductance per area along [100], in 1/(fΩ m²)", "methods_and_checks": ["Plane-wave DFT in VASP, for perfect, free-standing cuts through the crystal, relaxed in PBEsol in their shortest repeat, and scaled to each other method's lattice. Sizes are nominal. The ballistic conductance counts the open channels at 300 K, and isn't a resistivity. It hasn't been checked against measurements."], "members": [{"member": "0.48 nm, of Co6", "PBEsol": 1.39, "r²SCAN": 1.52, "RPBE": 1.26}, {"member": "0.59 nm, of Co9", "note": "In PBEsol a start from larger moments didn't settle or gave no result.", "PBEsol": 1.56, "r²SCAN": 1.36, "RPBE": 1.54}, {"member": "0.73 nm, of Co14", "PBEsol": 1.03, "r²SCAN": 1.32, "RPBE": 0.865}, {"member": "1.00 nm, of Co26", "note": "A start with moments didn't settle or gave no result, so a lower magnetic state may be missed. In PBEsol a start from larger moments didn't settle or gave no result.", "PBEsol": 1.23, "r²SCAN": 0.996, "RPBE": 1.1}], "agreement": {"margin": 0.05, "all methods": {"on_each_member's_sign": {"agree": 4, "disagree": 0}, "on_each_pair's_order": {"agree": 3, "disagree": 2, "too_close_to_tell": 1}}, "r²SCAN against PBEsol": {"on_each_member's_sign": {"agree": 4, "disagree": 0}, "on_each_pair's_order": {"agree": 3, "disagree": 2, "too_close_to_tell": 1}, "mean_difference": -0.0035, "mean_absolute_difference_as_percent_of_the_mean_size": 16.4, "mean_absolute_difference_in_changes_between_members_as_percent_of_their_mean_size": 108.7}, "RPBE against PBEsol": {"on_each_member's_sign": {"agree": 4, "disagree": 0}, "on_each_pair's_order": {"agree": 6, "disagree": 0}, "mean_difference": -0.111, "mean_absolute_difference_as_percent_of_the_mean_size": 8.5, "mean_absolute_difference_in_changes_between_members_as_percent_of_their_mean_size": 24.9}}}, {"quantity": "the excess energy over the bulk and any surplus element, for the nominal surface, in J/m²", "methods_and_checks": ["Plane-wave DFT in VASP, for perfect, free-standing cuts through the crystal, relaxed in PBEsol in their shortest repeat, and scaled to each other method's lattice. Sizes are nominal. The ballistic conductance counts the open channels at 300 K, and isn't a resistivity. It hasn't been checked against measurements."], "members": [{"member": "0.48 nm, of Co6", "PBEsol": 3.19, "r²SCAN": 2.86, "RPBE": 2.37}, {"member": "0.59 nm, of Co9", "note": "In PBEsol a start from larger moments didn't settle or gave no result.", "PBEsol": 3.27, "r²SCAN": 2.83, "RPBE": 2.44}, {"member": "0.73 nm, of Co14", "PBEsol": 3.16, "r²SCAN": 2.83, "RPBE": 2.36}, {"member": "1.00 nm, of Co26", "note": "A start with moments didn't settle or gave no result, so a lower magnetic state may be missed. In PBEsol a start from larger moments didn't settle or gave no result.", "PBEsol": 3.12, "r²SCAN": 2.8, "RPBE": 2.34}], "agreement": {"margin": 0.03, "all methods": {"on_each_member's_sign": {"agree": 4, "disagree": 0}, "on_each_pair's_order": {"agree": 0, "disagree": 0, "too_close_to_tell": 6}}, "r²SCAN against PBEsol": {"on_each_member's_sign": {"agree": 4, "disagree": 0}, "on_each_pair's_order": {"agree": 1, "disagree": 0, "too_close_to_tell": 5}, "mean_difference": -0.355, "mean_absolute_difference_as_percent_of_the_mean_size": 11.1, "mean_absolute_difference_in_changes_between_members_as_percent_of_their_mean_size": 75.0}, "RPBE against PBEsol": {"on_each_member's_sign": {"agree": 4, "disagree": 0}, "on_each_pair's_order": {"agree": 3, "disagree": 0, "too_close_to_tell": 3}, "mean_difference": -0.808, "mean_absolute_difference_as_percent_of_the_mean_size": 25.4, "mean_absolute_difference_in_changes_between_members_as_percent_of_their_mean_size": 35.4}}}]}